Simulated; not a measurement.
{"formula": "Mg3Ta2O8", "space_group": "Cmce", "property": "band gap", "method": {"name": "HSE06, without phonons or spin–orbit coupling, but for the values that name the coupling", "program": "dft"}, "notes": ["The change that spin–orbit coupling makes to the gap is from HSE06 made self-consistent with it."], "caution": "The crystal's structure or ground state is in some doubt; see the notes after the results.", "structure": {"cell": {"a": 6.126, "b": 11.873, "c": 8.571}, "sites": [["Mg", "4a", 0, 0, 0], ["Mg", "8e", 0.25, 0.1309, 0.25], ["Ta", "8f", 0, 0.1246, 0.6175], ["O", "8f", 0, 0.0003, 0.2428], ["O", "8f", 0, 0.2431, 0.232], ["O", "16g", 0.2421, 0.116, 0.4913]], "relaxed_in": "r²SCAN", "starting_structure": "a guess, made by putting other elements into another crystal's structure, and relaxing or resizing it with learned potentials"}, "values": {"band_gap_eV": 6.3, "gap_type": "direct", "valence_top_at": "Γ", "conduction_bottom_at": "Γ", "least_direct_gap_eV": 6.3, "band_gap_with_spin_orbit_eV": 6.3, "least_direct_gap_with_spin_orbit_eV": 6.3}, "ground_state": {"method": "r²SCAN", "program": "dft", "energy_above_hull_meV_per_atom": 77, "band_gap_eV": 5.38, "band_gap_with_spin_orbit_eV": 5.38, "magnetic_order": "none"}, "notes_on_the_results": {"notes": ["The remaining notes are on the crystal's structure and ground state.", "Another structure of this formula, one built by analogy with a form of Zn₃Ta₂O₈, in space group C2/c, lies 20 meV per atom below the crystal."], "on_the_method": {"known_error": "In our tests on 35 oxides of early transition metals to which it gave over 4 eV, HSE06's gap was always wider than the measured one, mostly an edge of absorption, by 1.0 eV on average."}}, "run_times": {"this_property": ["HSE06 single point with band energies (26 atoms, 3×3×3 k-mesh, bands at 6 k-points): 34 s on 16 vCPUs (AMD EPYC).", "HSE06 single point (26 atoms, 18 k-points): 16 s on 16 vCPUs (AMD EPYC).", "HSE06+SOC single point (26 atoms, 18 k-points): 97 s on 16 vCPUs (AMD EPYC).", "Together these used 39 vCPU-minutes."]}}